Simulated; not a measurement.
{"series": "Adsorption of the hydrides of Si, P, S and Cl on Ir(111), with a quarter layer of O in fcc hollows (2×2)", "what_changes": "the element", "about": "These values are gathered from the members' own records, and the series may have further members that aren't given here. A pair of members is compared in the methods that have both. The methods disagree on it if two put it in opposite orders, each by more than any stated margin, and it's otherwise too close to tell if one is within that margin. Signs are counted likewise. A percentage is null where the mean size is within the margin. Agreement between methods doesn't show that they're right.", "quantities": [{"quantity": "adsorption energy, in eV", "methods_and_checks": ["Plane-wave PAW DFT, with one adsorbate in a periodic slab's cell. A learned potential proposed the poses, r²SCAN+rVV10 relaxed the best, and the other functionals took its lowest structure, which they relaxed again on metals and left as it was elsewhere, so another form may be lower in them. Each value is for the lowest structure found in which the adsorbate stays whole, counted from the clean slab and the free adsorbate, and is negative for binding. A member that reacted in every start, or in effect in its lowest structure, is missing. Reactions weren't searched for and no barrier was calculated, so a member with no remark on a lower product may be only metastable too. Members can also differ in their cell, as each one's coverage shows, and unlike surfaces in their slab's thickness and in how fully they're ended."], "members": [{"member": "SiH4", "note": "1.0 per nm²; no bond to the surface; the search also met a lower product of a reaction, at -2.61 eV in r²SCAN+rVV10; its class is unchecked against measurements; its own record has a doubt", "r²SCAN+rVV10": -0.31, "vdW-DF2": -0.42}, {"member": "PH3", "note": "1.0 per nm²; P bonded to the surface's Ir at 2.24 Å; the search also met a lower product of a reaction, at -3.59 eV in r²SCAN+rVV10; its class is unchecked against measurements", "r²SCAN+rVV10": -2.32, "rev-vdW-DF2": -2.05, "vdW-DF2": -1.48, "RPBE": -1.37}, {"member": "H2S", "note": "1.0 per nm²; S bonded to the surface's Ir at 2.33 Å; its class is unchecked against measurements", "r²SCAN+rVV10": -1.51, "rev-vdW-DF2": -1.34, "vdW-DF2": -0.86, "RPBE": -0.67}, {"member": "HCl", "note": "1.0 per nm²; Cl bonded to the surface's Ir at 2.54 Å, hydrogen-bonded; the search also met a lower product of a reaction, at -1.39 eV in r²SCAN+rVV10; its class is unchecked against measurements", "r²SCAN+rVV10": -0.63, "rev-vdW-DF2": -0.5, "vdW-DF2": -0.3, "RPBE": -0.06}], "agreement": {"margin": 0.05, "all methods": {"on_each_member's_sign": {"agree": 4, "disagree": 0}, "on_each_pair's_order": {"agree": 5, "disagree": 1}}, "vdW-DF2 against r²SCAN+rVV10": {"on_each_member's_sign": {"agree": 4, "disagree": 0}, "on_each_pair's_order": {"agree": 5, "disagree": 1}, "mean_difference": 0.427, "mean_absolute_difference_as_percent_of_the_mean_size": 40.5, "mean_absolute_difference_in_changes_between_members_as_percent_of_their_mean_size": 45.9}, "rev-vdW-DF2 against r²SCAN+rVV10": {"on_each_member's_sign": {"agree": 3, "disagree": 0}, "on_each_pair's_order": {"agree": 3, "disagree": 0}, "mean_difference": 0.19, "mean_absolute_difference_as_percent_of_the_mean_size": 12.8, "mean_absolute_difference_in_changes_between_members_as_percent_of_their_mean_size": 8.3}, "RPBE against r²SCAN+rVV10": {"on_each_member's_sign": {"agree": 3, "disagree": 0}, "on_each_pair's_order": {"agree": 3, "disagree": 0}, "mean_difference": 0.787, "mean_absolute_difference_as_percent_of_the_mean_size": 52.9, "mean_absolute_difference_in_changes_between_members_as_percent_of_their_mean_size": 22.5}}}]}